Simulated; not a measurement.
{"step": "Al–O + H₂ → Al–H + H–O", "site": "one of the stack's own Al–O bonds", "place": "1.3 Å into the amorphous Al₂O₃ from interface 1, ZnO(11-20) under amorphous Al₂O₃", "stack": "amorphous Al₂O₃ on ZnO(11-20)", "series": ["the step X–Y + H₂ → X–H + H–Y (X and Y are the bond's own atoms), at the bonds of one interface in a stack of amorphous Al₂O₃ on ZnO(11-20), at interface 1, ZnO(11-20) under amorphous Al₂O₃"], "model": "The clean cell has 253 atoms and is 11.2 × 10.4 Å in the plane. It repeats 13 Å of ZnO and 12 Å of amorphous Al₂O₃, with no vacuum. The periodic stack has 13 Å of ZnO(11-20), at its own lattice, and 12 Å of amorphous Al₂O₃, with two abrupt interfaces and no hydrogen. The glass was melted and quenched between the crystal's faces, with springs to keep the crystal whole, on the learned potential NEP89, and then annealed on the learned potential PET-MAD, while a restraint kept the layers from polarising along the normal. This one was chosen from 8 that r²SCAN relaxed, by their energies, gaps, built-in fields and odd coordinations. r²SCAN aged it by keeping whichever of 210 local disturbances lowered it without ordering the glass further, and relaxed its atoms and its period. One that lowered it by 0.3 eV, at rough settings, wasn't kept. It is one model of many possible local structures. The disorder of so small a cell leaves a built-in field of about 0.7 V/nm in the film, in HSE06, which shifts its levels with depth.", "method": "Plane-wave PAW DFT, with waves that fade out about a cutoff of 510 eV and end at 561, the one k-point (¼, ¼, ¼) and 0.01 eV of Gaussian smearing. A model of springs sketched routes for this step, with its possible partners and the sides from which they meet. PET-MAD and another learned potential followed those, and proposed 1 route. The meta-GGA r²SCAN took a single point at each one's top, and relaxed the ends of each, with all atoms free in a fixed lattice.", "no_result": "No barrier could be calculated, as no route that was tried had both two stable ends and a converged band.", "each_route_in_r²SCAN": ["Its end relaxed to the start's bonds, or most of the way."], "what_one_route's_ends_relaxed_to_in_r²SCAN": {"start": [{"atom": "H254", "bonds_angstrom": {"H255": 0.744}}, {"atom": "H255", "bonds_angstrom": {"H254": 0.744}}, {"atom": "Al135", "bonds_angstrom": {"O188": 1.818, "O195": 1.861, "O227": 1.863, "O114": 1.864, "O184": 2.003}}, {"atom": "O184", "bonds_angstrom": {"Al136": 1.758, "Al175": 1.931, "Al135": 2.003}, "bond_angles_degrees": [111.0, 112.8, 117.0]}], "end": [{"atom": "H254", "bonds_angstrom": {"H255": 0.744}}, {"atom": "H255", "bonds_angstrom": {"H254": 0.744}}, {"atom": "Al135", "bonds_angstrom": {"O188": 1.818, "O195": 1.861, "O227": 1.863, "O114": 1.864, "O184": 2.003}}, {"atom": "O184", "bonds_angstrom": {"Al136": 1.758, "Al175": 1.932, "Al135": 2.003}, "bond_angles_degrees": [110.9, 112.8, 117.0]}]}, "run_times": ["r²SCAN relaxation (253 atoms): 73 s on 16 vCPUs (AMD EPYC).", "r²SCAN single point with a search for lower states in the DFT code (253 atoms): 106 s on 16 vCPUs (AMD EPYC).", "sketches of the reaction's routes from a model of springs, 2 runs: 2 to 3 s each on 2 vCPUs (AMD EPYC).", "searches for saddles and their ends with a learned potential, and not DFT (255 atoms): 2 s on one shared H100.", "search of the reaction's routes with the learned potential PET-MAD, 2 runs (255 atoms): 1,052 to 1,060 s each on 16 vCPUs (AMD EPYC, Intel Xeon).", "r²SCAN single point (255 atoms): 78 s on 16 vCPUs (Intel Xeon Platinum 8488C).", "r²SCAN relaxation of a reaction's end in the DFT code, 2 runs (255 atoms): 170 to 770 s each on 16 vCPUs (AMD EPYC 9755, Intel Xeon Platinum 8488C)."]}